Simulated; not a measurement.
{"material": "C2/m NbSb₂(10-1) on Fm-3m ZrO₂(111)", "family": "metals on semiconductors and insulators", "design": {"substrate": "ZrO2 Fm-3m", "film": "NbSb2", "fit": 1}, "method": "One abrupt interface between two stoichiometric slabs in vacuum, at 0 K, with the film strained to the substrate. Indices are on the axes of each space group's standard setting. Each crystal was relaxed beforehand in r²SCAN+rVV10 in VASP. The learned potential PET-MAD ranked its faces and endings, and with D3 chose the arrangement, and but for magnetic metals and some other magnets set the film's thinning and inner displacements and each slab's far face, which DFT holds as they are. r²SCAN+rVV10 in our DFT code (PAW, 480 eV, dipole correction) relaxed up to 6 Å on each side of the interface, and the same atoms of each slab alone, for up to three pairs of endings. The values are those of the pair with the highest work of separation less the cost of its two cuts, which is the potential's less what the bare slabs gain in DFT. Band edges are those of the unstrained bulk crystals in HSE06, plus any spin–orbit shift from r²SCAN in VASP, lined up by the atoms' potentials in each slab's middle, and followed to the interface along any field there.", "check_against_measurements": {"summary": "The barriers were compared with published measurements on 249 pairs, whatever face was measured and with a pair's two barriers related by its measured gap, and were 0.45 eV off for electrons and 0.53 for holes (root mean square), with the largest misses on wide gaps. Their differences between two substrates under one metal beat predicting none, though for electrons only narrowly without the gaps of over 5 eV, but those between two metals on one substrate didn't: they were 0.44 eV off against 0.38, though 70% of those measured at 0.2 eV or more had the right sign. The works were compared with those of 62 pairs, mostly from liquid drops on ceramics or glass and then raised by 28% (the median by which the solid metals' calculated surface energies exceed their liquids' measured surface tensions), and were 0.76 J/m² too high on average, most of all on nitrides, SiC and diamond, and their differences were worse than predicting none (1.04 against 0.54 J/m²). The dipole is unchecked. Where two metals' barriers were calculated to differ by 0.65 eV or more, the measured difference was typically a third of that, so a ranking of metals is the calculation's, and may not hold in real contacts. The 25 electron barriers that were calculated at 0.6 eV or less, with 1.5 eV or more for holes, were 0.5 eV too low on average. About a fifth of the library was added after this comparison: most of its magnets, ordered alloys and semimetals, every crystal of over 24 atoms, and those with Pr, Nd or a noble gas. Eleven electron barriers with those metals, seven of them Cr's, were then 0.77 eV off, or 0.43 without Cr on BN, which was 2.2 eV too low. Three more were stopped unfinished.", "properties": {"electron barrier": {"bar": "missed, with an error in a change of substrate of 0.63 eV, against a bar of 0.40 and 1.31 for predicting no change", "least_change_taken_as_resolved": "0.65 eV"}, "hole barrier": {"bar": "missed, with an error in a change of substrate of 0.80 eV, against a bar of 0.40 and 1.71 for predicting no change", "least_change_taken_as_resolved": "0.8 eV"}}, "failed": {"a barrier's change between two metals on one substrate": "an error of 0.44 eV, against a bar of 0.40 and 0.38 for predicting no change", "work of separation": "an error in a change of 1.04 J/m², against a bar of 0.45 and 0.54 for predicting no change"}}, "known_limit": "Against measurements of liquid metals on crystals with a gap, this method's works of separation did worse than predicting no change. They are those of ideal, clean faces, and can be many times the measured ones, above all on diamond, SiC and nitrides. Our DFT code often warns that a k-mesh, which is shifted off Γ, lacks the crystal's symmetry. For 107 bulk crystals with that warning, the HSE06 gaps were within 0.1 eV of VASP's. Its effect on the slabs is untested.", "warnings": ["Nothing tests how far the two crystals would react in time, or whether this interface could be grown. Other faces, endings or oxygen contents can give very different values."], "caution": "Some of these results are doubtful; see the notes after them.", "substrate": {"formula": "ZrO2", "space_group": "Fm-3m", "lattice_lengths_A": [5.081, 5.081, 5.081], "face": "(111)", "cells_in_the_ending": 1, "outer_planes_before_relaxing": "O, Zr at 0.7 Å, O at 1.5 Å, O at 2.9 Å", "on_the_relaxed_bare_face": "each element's outermost atom lies at a depth of 0.0 Å for O and 0.8 Å for Zr", "hse06_gap_eV": 5.0, "r2scan_rvv10_gap_without_spin_orbit_coupling_eV": 3.89, "spin_orbit_coupling_included": true, "bare_ionisation_energy_eV": 7.88, "bare_electron_affinity_eV": 2.88}, "film": {"formula": "NbSb2", "space_group": "C2/m", "lattice_lengths_A": [10.262, 3.658, 8.371], "face": "(10-1)", "cells_in_the_ending": 1, "outer_planes_before_relaxing": "Sb, Sb at 0.7 Å, Nb at 1.3 Å, Nb at 1.9 Å", "on_the_relaxed_bare_face": "each element's outermost atom lies at a depth of 0.0 Å for Sb and 1.3 Å for Nb", "note": "The lattice lengths are the unstrained crystal's, and the bare levels the strained film's.", "bare_work_function_eV": 4.84}, "fit": "2 cells of NbSb₂(10-1) on 6 of ZrO₂(111), with [010] along [10-1], in 67.1 Å² and 162 atoms; the film is strained by −1.2% and −1.8% in the plane and +1.3% along its normal", "values": {"electron_barrier_eV": 1.47, "hole_barrier_eV": 3.53, "work_of_separation_J_per_m2": 0.34, "shortest_distance_across_A": 2.16, "interface_dipole_eV": 0.49}, "standard_errors": {}, "definitions": {"electron_barrier_eV": "The substrate's conduction edge less the Fermi level.", "hole_barrier_eV": "The Fermi level less the substrate's valence edge.", "work_of_separation_J_per_m2": "The energy to part the interface into two relaxed slabs, with the film still strained.", "shortest_distance_across_A": "The shortest distance between an atom of the substrate and one of the film.", "interface_dipole_eV": "How far joining raises the film's levels against the substrate's, from where a common vacuum level puts them."}, "search": ["the learned potential PET-MAD, with D3's dispersion, relaxed 32 placings, and has a work of separation of 0.61 J/m² for this one", "ZrO₂ ends, before relaxing and in one cell of its face, in O, Zr at 0.7 Å, O at 1.5 Å, O at 2.9 Å", "NbSb₂ ends, before relaxing and in one cell of its face, in Sb, Sb at 0.7 Å, Nb at 1.3 Å, Nb at 1.9 Å"], "other_endings": [], "bonding": "shortest distance across 2.16 Å (Sb–O, the film's atom first); contacts within 1.17 times their covalent radii and 0.7 Å of both atoms' shortest: Sb–O 1.5 per nm² at 2.16 Å, Sb–Zr 3.0 per nm² at 3.31–3.33 Å", "structure": {"cell_A": [[3.593, 0.0, 0.0], [0.0, 18.668, 0.0], [0.0, 0.0, 46.08]], "symbols": "O Zr O O Zr O O Zr O O Zr O O Zr O O Zr O O Zr O O Zr O O Zr O O Zr O O Zr O O Zr O O Zr O O Zr O O Zr O O Zr O O Zr O O Zr O O Zr O O Zr O O Zr O O Zr O O Zr O O Zr O O Zr O O Zr O O Zr O O Zr O O Zr O O Zr O O Zr O O Zr O O Zr O O Zr O O Zr O O Zr O O Zr O O Zr O O Zr O O Zr O O Zr O O Zr O Sb Sb Nb Nb Sb Sb Sb Sb Nb Nb Sb Sb Sb Sb Nb Nb Sb Sb Sb Sb Nb Nb Sb Sb Sb Sb Nb Nb Sb Sb Sb Sb Nb Nb Sb Sb", "substrate_atoms": 126, "positions_from_the_learned_potential_A": [[0.0, 2.07, 6.8], [3.59, 18.66, 7.59], [1.8, 1.04, 8.33], [0.0, 18.67, 9.74], [1.79, 1.03, 10.49], [0.0, 2.07, 11.22], [1.8, 1.04, 12.69], [0.0, 2.07, 13.42], [3.59, 0.0, 14.15], [0.0, 2.07, 15.62], [0.0, 0.0, 16.35], [1.8, 1.04, 17.09], [0.0, 0.0, 18.55], [1.8, 1.04, 19.29], [0.0, 2.07, 20.02], [1.79, 1.0, 21.47], [3.59, 2.06, 22.19], [3.59, 0.12, 23.07], [3.59, 2.33, 24.44], [3.58, 18.57, 25.21], [1.79, 1.0, 25.74], [1.8, 5.19, 6.8], [1.79, 3.1, 7.59], [0.0, 4.15, 8.33], [1.8, 3.11, 9.74], [3.59, 4.15, 10.49], [1.8, 5.18, 11.22], [3.59, 4.15, 12.69], [1.8, 5.19, 13.42], [1.8, 3.11, 14.15], [1.8, 5.19, 15.62], [1.8, 3.11, 16.35], [3.59, 4.15, 17.09], [1.8, 3.11, 18.55], [3.59, 4.15, 19.29], [1.8, 5.19, 20.02], [3.59, 4.21, 21.54], [1.8, 5.19, 22.2], [1.79, 3.04, 22.9], [1.8, 5.08, 24.4], [1.79, 3.08, 25.05], [0.01, 4.3, 26.21], [0.0, 8.3, 6.8], [3.59, 6.21, 7.59], [1.8, 7.26, 8.33], [0.0, 6.22, 9.74], [1.79, 7.26, 10.49], [0.0, 8.3, 11.22], [1.8, 7.26, 12.69], [0.0, 8.3, 13.42], [3.59, 6.22, 14.15], [0.0, 8.3, 15.62], [3.59, 6.22, 16.35], [1.8, 7.26, 17.09], [3.59, 6.22, 18.55], [1.8, 7.26, 19.29], [0.0, 8.3, 20.02], [1.8, 7.21, 21.48], [0.0, 8.3, 22.19], [0.0, 6.3, 23.05], [0.0, 8.39, 24.48], [3.59, 6.32, 25.12], [1.8, 7.2, 25.86], [1.8, 11.41, 6.8], [1.79, 9.33, 7.59], [0.0, 10.37, 8.33], [1.8, 9.33, 9.74], [3.59, 10.37, 10.49], [1.8, 11.41, 11.22], [3.59, 10.37, 12.69], [1.8, 11.41, 13.42], [1.8, 9.33, 14.15], [1.8, 11.41, 15.62], [1.8, 9.33, 16.35], [3.59, 10.37, 17.09], [1.8, 9.33, 18.55], [3.59, 10.37, 19.29], [1.8, 11.41, 20.02], [0.0, 10.4, 21.53], [1.8, 11.44, 22.19], [1.8, 9.25, 22.95], [1.8, 11.31, 24.33], [1.8, 9.39, 25.08], [0.0, 10.48, 25.97], [0.0, 14.52, 6.8], [3.59, 12.44, 7.59], [1.8, 13.48, 8.33], [0.0, 12.44, 9.74], [1.79, 13.48, 10.49], [0.0, 14.52, 11.22], [1.8, 13.48, 12.69], [0.0, 14.52, 13.42], [3.59, 12.45, 14.15], [0.0, 14.52, 15.62], [3.59, 12.45, 16.35], [1.8, 13.48, 17.09], [3.59, 12.45, 18.55], [1.8, 13.48, 19.29], [0.0, 14.52, 20.02], [1.8, 13.44, 21.47], [0.0, 14.53, 22.2], [0.0, 12.51, 23.0], [0.01, 14.64, 24.39], [0.0, 12.47, 25.12], [1.8, 13.43, 25.69], [1.8, 17.63, 6.8], [1.79, 15.55, 7.59], [0.0, 16.59, 8.33], [1.8, 15.55, 9.74], [3.59, 16.59, 10.49], [1.8, 17.63, 11.22], [3.59, 16.59, 12.69], [1.8, 17.63, 13.42], [1.8, 15.56, 14.15], [1.8, 17.63, 15.62], [1.8, 15.56, 16.35], [3.59, 16.59, 17.09], [1.8, 15.56, 18.55], [0.0, 16.59, 19.29], [1.8, 17.63, 20.02], [0.0, 16.67, 21.54], [1.8, 17.66, 22.2], [1.8, 15.51, 22.9], [1.78, 17.54, 24.34], [1.82, 15.56, 25.04], [3.57, 16.65, 25.96], [0.01, 15.8, 39.28], [0.01, 0.93, 38.82], [1.81, 17.64, 37.8], [1.81, 14.65, 37.27], [0.01, 3.08, 36.94], [0.01, 16.4, 35.94], [1.81, 0.4, 35.33], [1.81, 13.6, 34.62], [0.01, 2.2, 34.01], [0.01, 17.81, 33.36], [1.81, 15.71, 32.8], [1.81, 0.93, 32.06], [0.02, 3.58, 31.47], [0.01, 16.89, 30.46], [1.81, 14.65, 30.16], [1.81, 2.34, 29.56], [0.01, 0.37, 28.59], [0.01, 13.53, 28.26], [0.01, 6.46, 39.28], [0.01, 10.26, 38.82], [1.81, 8.3, 37.8], [1.81, 5.32, 37.27], [0.01, 12.41, 36.94], [0.01, 7.07, 35.94], [1.81, 9.74, 35.33], [1.81, 4.27, 34.62], [0.01, 11.53, 34.01], [0.01, 8.47, 33.37], [1.81, 6.39, 32.78], [1.81, 10.26, 32.07], [0.01, 12.9, 31.5], [0.02, 7.58, 30.48], [1.81, 5.37, 30.13], [1.81, 11.68, 29.6], [0.01, 9.77, 28.48], [0.01, 4.16, 28.29]], "relaxed_positions_A": [[0.0, 2.07, 6.8], [3.59, 18.66, 7.59], [1.8, 1.04, 8.33], [0.0, 18.67, 9.74], [1.79, 1.03, 10.49], [0.0, 2.07, 11.22], [1.8, 1.04, 12.69], [0.0, 2.07, 13.42], [3.59, 0.0, 14.15], [0.0, 2.07, 15.62], [0.0, 0.0, 16.35], [1.8, 1.04, 17.09], [0.0, 0.0, 18.55], [1.8, 1.04, 19.29], [0.0, 2.07, 20.02], [1.8, 0.99, 21.46], [3.59, 2.06, 22.24], [3.59, 0.13, 23.09], [3.59, 2.37, 24.45], [3.59, 18.55, 25.28], [1.79, 1.0, 25.72], [1.8, 5.19, 6.8], [1.79, 3.1, 7.59], [0.0, 4.15, 8.33], [1.8, 3.11, 9.74], [3.59, 4.15, 10.49], [1.8, 5.18, 11.22], [3.59, 4.15, 12.69], [1.8, 5.19, 13.42], [1.8, 3.11, 14.15], [1.8, 5.19, 15.62], [1.8, 3.11, 16.35], [3.59, 4.15, 17.09], [1.8, 3.11, 18.55], [3.59, 4.15, 19.29], [1.8, 5.19, 20.02], [3.59, 4.22, 21.53], [1.8, 5.19, 22.23], [1.8, 3.03, 22.89], [1.8, 5.07, 24.38], [1.79, 3.1, 25.08], [0.0, 4.32, 26.2], [0.0, 8.3, 6.8], [3.59, 6.21, 7.59], [1.8, 7.26, 8.33], [0.0, 6.22, 9.74], [1.79, 7.26, 10.49], [0.0, 8.3, 11.22], [1.8, 7.26, 12.69], [0.0, 8.3, 13.42], [3.59, 6.22, 14.15], [0.0, 8.3, 15.62], [3.59, 6.22, 16.35], [1.8, 7.26, 17.09], [3.59, 6.22, 18.55], [1.8, 7.26, 19.29], [0.0, 8.3, 20.02], [1.8, 7.21, 21.47], [0.0, 8.3, 22.23], [0.0, 6.3, 23.05], [0.0, 8.39, 24.47], [3.59, 6.31, 25.15], [1.8, 7.19, 25.86], [1.8, 11.41, 6.8], [1.79, 9.33, 7.59], [0.0, 10.37, 8.33], [1.8, 9.33, 9.74], [3.59, 10.37, 10.49], [1.8, 11.41, 11.22], [3.59, 10.37, 12.69], [1.8, 11.41, 13.42], [1.8, 9.33, 14.15], [1.8, 11.41, 15.62], [1.8, 9.33, 16.35], [3.59, 10.37, 17.09], [1.8, 9.33, 18.55], [3.59, 10.37, 19.29], [1.8, 11.41, 20.02], [0.0, 10.4, 21.52], [1.8, 11.44, 22.21], [1.8, 9.25, 22.94], [1.8, 11.32, 24.3], [1.8, 9.4, 25.1], [0.0, 10.5, 25.9], [0.0, 14.52, 6.8], [3.59, 12.44, 7.59], [1.8, 13.48, 8.33], [0.0, 12.44, 9.74], [1.79, 13.48, 10.49], [0.0, 14.52, 11.22], [1.8, 13.48, 12.69], [0.0, 14.52, 13.42], [3.59, 12.45, 14.15], [0.0, 14.52, 15.62], [3.59, 12.45, 16.35], [1.8, 13.48, 17.09], [3.59, 12.45, 18.55], [1.8, 13.48, 19.29], [0.0, 14.52, 20.02], [1.8, 13.44, 21.45], [0.0, 14.53, 22.22], [0.0, 12.52, 22.98], [0.0, 14.65, 24.37], [0.0, 12.45, 25.14], [1.8, 13.43, 25.68], [1.8, 17.63, 6.8], [1.79, 15.55, 7.59], [0.0, 16.59, 8.33], [1.8, 15.55, 9.74], [3.59, 16.59, 10.49], [1.8, 17.63, 11.22], [3.59, 16.59, 12.69], [1.8, 17.63, 13.42], [1.8, 15.56, 14.15], [1.8, 17.63, 15.62], [1.8, 15.56, 16.35], [3.59, 16.59, 17.09], [1.8, 15.56, 18.55], [0.0, 16.59, 19.29], [1.8, 17.63, 20.02], [0.0, 16.68, 21.54], [1.8, 17.67, 22.24], [1.8, 15.5, 22.88], [1.79, 17.53, 24.35], [1.8, 15.55, 25.04], [3.59, 16.62, 25.96], [0.01, 15.64, 39.38], [0.0, 0.77, 38.91], [1.8, 17.48, 37.9], [1.8, 14.49, 37.37], [0.01, 2.92, 37.04], [0.01, 16.24, 36.04], [1.81, 0.24, 35.42], [1.81, 13.44, 34.72], [0.01, 2.04, 34.11], [0.01, 17.66, 33.43], [1.8, 15.57, 32.86], [1.81, 0.82, 32.15], [0.01, 3.46, 31.54], [0.01, 16.82, 30.53], [1.8, 14.58, 30.19], [1.8, 2.28, 29.62], [0.01, 0.28, 28.56], [0.01, 13.41, 28.32], [0.01, 6.3, 39.38], [0.0, 10.1, 38.91], [1.8, 8.14, 37.9], [1.8, 5.16, 37.37], [0.01, 12.25, 37.04], [0.01, 6.91, 36.04], [1.81, 9.58, 35.42], [1.81, 4.11, 34.72], [0.01, 11.37, 34.11], [0.01, 8.32, 33.45], [1.81, 6.23, 32.88], [1.81, 10.15, 32.16], [0.01, 12.8, 31.55], [0.01, 7.46, 30.61], [1.81, 5.24, 30.22], [1.81, 11.59, 29.66], [0.01, 9.56, 28.71], [0.01, 4.06, 28.35]], "largest_force_eV_per_A": 0.079}, "notes_on_the_results": {"warnings": ["NbSb₂ has few states at its Fermi level, which its faces, strain or doping can therefore move, and it's calculated without spin–orbit coupling."]}, "run_times": ["structure search with the learned potential PET-MAD and D3 (162 atoms): 384 s on 16 vCPUs (AMD EPYC).", "r²SCAN+rVV10 potentials and edges of a bulk crystal in our DFT code (3 atoms): 3 s on 16 vCPUs (AMD EPYC).", "HSE06 band edges of a bulk crystal in our DFT code (3 atoms): 7 s on 16 vCPUs (Intel Xeon).", "r²SCAN+rVV10 relaxation of a slab in our DFT code, 3 runs (36 to 162 atoms): 220 to 2,124 s each on 16 vCPUs (Intel Xeon).", "r²SCAN+rVV10 single point of a slab in our DFT code, 2 runs (126 to 162 atoms): 281 to 510 s each on 60 vCPUs (AMD EPYC, Intel Xeon).", "r²SCAN+rVV10 single point of a slab in our DFT code (36 atoms): 91 s on 16 vCPUs (Intel Xeon)."]}